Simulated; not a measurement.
{"formula": "Ba2SnTe4", "space_group": "P2_1/c", "property": "effective masses", "method": {"name": "r²SCAN+rVV10 without spin–orbit coupling or phonons, as the bare bands' conductivity masses, averaged over each edge's carriers at 300 K", "program": "The DFT code and BoltzTraP2 26.3.1", "known_error": "In our tests against HSE06 with spin–orbit coupling, r²SCAN's mean masses were 8% off for the electrons of 12 semiconductors and 13% off for the holes of nine, which were mostly too light."}, "notes": ["A carrier's mass is the harmonic mean over directions.", "The distance to the next band is the least at one k-point, among the states within 0.1 eV of the edge.", "Spin–orbit coupling on its heavy atoms can change the masses markedly.", "The remaining notes are on the crystal's structure and ground state.", "Without spin–orbit coupling, a narrow gap in r²SCAN+rVV10 of a compound of Sb, Te, Hg or Tl can be too wide as well as too narrow.", "With spin–orbit coupling a gap in r²SCAN+rVV10 is usually too narrow, so it needn't be nearer the real one than the gap without."], "caution": "The crystal's structure or ground state is in some doubt; see the notes after the results.", "values": {"electron_mass_mₑ": 0.76, "electron_masses_by_direction_mₑ": {"at 20° from the normal to the ab plane": 0.51, "along b": 0.66, "at 20° from a": 2.2}, "electron_density_of_states_mass_mₑ": 0.76, "effective_density_of_conduction_states_at_300_K_per_cm3": 1.7e+19, "conduction_bottom_at": "Γ", "distance_to_the_next_conduction_band_eV": 0.07, "hole_mass_mₑ": 0.54, "hole_masses_by_direction_mₑ": {"at 8° from the normal to the ab plane": 0.23, "along b": 1.4, "at 8° from a": 1.9}, "hole_density_of_states_mass_mₑ": 0.77, "effective_density_of_valence_states_at_300_K_per_cm3": 1.7e+19, "valence_top_at": "Γ", "distance_to_the_next_valence_band_eV": 0.16}, "structure": {"cell": {"a": 8.98, "b": 10.096, "c": 13.217, "beta": 114.03}, "sites": [["Ba", "4e", 0.0365, 0.1361, 0.3393], ["Ba", "4e", 0.4067, 0.1199, 0.1549], ["Sn", "4e", 0.3091, 0.6813, 0.9909], ["Te", "4e", 0.0701, 0.6339, 0.4612], ["Te", "4e", 0.2522, 0.6246, 0.7738], ["Te", "4e", 0.2693, 0.0285, 0.6118], ["Te", "4e", 0.3997, 0.1869, 0.8893]], "relaxed_in": "r²SCAN+rVV10", "starting_structure": "a guess, made by putting other elements into another crystal's structure, and relaxing or resizing it with learned potentials"}, "ground_state": {"method": "r²SCAN+rVV10", "program": "dft", "energy_above_hull_meV_per_atom": 16, "magnetic_order": "none"}, "notes_on_the_results": {"notes": ["The remaining notes are on the crystal's structure and ground state.", "An estimate puts this formula's other structure higher. It rests on a stored DFT result in the DFT code's r²SCAN, shifted by a fit to the scale of the DFT code's r²SCAN+rVV10. Only the shift depends on a structure that a learned potential relaxed.", "The ground state's band edges weren't searched for again with spin–orbit coupling, so its gap with that may be too wide."]}, "run_times": {"this_property": ["r²SCAN+rVV10 single point with band energies, 6 runs (28 atoms, 12 k-points): from 24 s (bands at 20 k-points) to 2.6 min (bands at 320 k-points) on 16 vCPUs (AMD EPYC), summing to 11 min.", "BoltzTraP2, band interpolation and Boltzmann transport (28 atoms, 5 bands, 638 irreducible k-points): 10 s on 4 vCPUs (AMD EPYC).", "Together these used 3.0 vCPU-hours."]}}